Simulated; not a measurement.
{"material": "Fm-3m CoSi₂(111) on C2/c Y₂SiO₅(20-1)", "family": "metals on semiconductors and insulators", "design": {"substrate": "Y2SiO5", "film": "CoSi2", "fit": 1}, "method": "One abrupt interface between two stoichiometric slabs in vacuum, at 0 K, with the film strained to the substrate. Indices are on the axes of each space group's standard setting. Each crystal was relaxed beforehand in r²SCAN+rVV10 in VASP. The learned potential PET-MAD ranked its faces and endings, and with D3 chose the arrangement, and but for magnetic metals and some other magnets set the film's thinning and inner displacements and each slab's far face, which DFT holds as they are. r²SCAN+rVV10 in our DFT code (PAW, 480 eV, dipole correction) relaxed up to 6 Å on each side of the interface, and the same atoms of each slab alone, for up to three pairs of endings. The values are those of the pair with the highest work of separation less the cost of its two cuts, which is the potential's less what the bare slabs gain in DFT. Band edges are those of the unstrained bulk crystals in HSE06, plus any spin–orbit shift from r²SCAN in VASP, lined up by the atoms' potentials in each slab's middle, and followed to the interface along any field there.", "check_against_measurements": {"summary": "The barriers were compared with published measurements on 249 pairs, whatever face was measured and with a pair's two barriers related by its measured gap, and were 0.45 eV off for electrons and 0.53 for holes (root mean square), with the largest misses on wide gaps. Their differences between two substrates under one metal beat predicting none, though for electrons only narrowly without the gaps of over 5 eV, but those between two metals on one substrate didn't: they were 0.44 eV off against 0.38, though 70% of those measured at 0.2 eV or more had the right sign. The works were compared with those of 62 pairs, mostly from liquid drops on ceramics or glass and then raised by 28% (the median by which the solid metals' calculated surface energies exceed their liquids' measured surface tensions), and were 0.76 J/m² too high on average, most of all on nitrides, SiC and diamond, and their differences were worse than predicting none (1.04 against 0.54 J/m²). The dipole is unchecked. Where two metals' barriers were calculated to differ by 0.65 eV or more, the measured difference was typically a third of that, so a ranking of metals is the calculation's, and may not hold in real contacts. The 25 electron barriers that were calculated at 0.6 eV or less, with 1.5 eV or more for holes, were 0.5 eV too low on average. About a fifth of the library was added after this comparison: most of its magnets, ordered alloys and semimetals, every crystal of over 24 atoms, and those with Pr, Nd or a noble gas. Eleven electron barriers with those metals, seven of them Cr's, were then 0.77 eV off, or 0.43 without Cr on BN, which was 2.2 eV too low. Three more were stopped unfinished.", "properties": {"electron barrier": {"bar": "missed, with an error in a change of substrate of 0.63 eV, against a bar of 0.40 and 1.31 for predicting no change", "least_change_taken_as_resolved": "0.65 eV"}, "hole barrier": {"bar": "missed, with an error in a change of substrate of 0.80 eV, against a bar of 0.40 and 1.71 for predicting no change", "least_change_taken_as_resolved": "0.8 eV"}}, "failed": {"a barrier's change between two metals on one substrate": "an error of 0.44 eV, against a bar of 0.40 and 0.38 for predicting no change", "work of separation": "an error in a change of 1.04 J/m², against a bar of 0.45 and 0.54 for predicting no change"}}, "known_limit": "Against measurements of liquid metals on crystals with a gap, this method's works of separation did worse than predicting no change. They are those of ideal, clean faces, and can be many times the measured ones, above all on diamond, SiC and nitrides. Our DFT code often warns that a k-mesh, which is shifted off Γ, lacks the crystal's symmetry. For 107 bulk crystals with that warning, the HSE06 gaps were within 0.1 eV of VASP's. Its effect on the slabs is untested.", "warnings": ["Only those faces of Y₂SiO₅ that have small cells were tried, so it may have one of lower energy.", "Nothing tests how far the two crystals would react in time, or whether this interface could be grown. Other faces, endings or oxygen contents can give very different values."], "substrate": {"formula": "Y2SiO5", "space_group": "C2/c", "lattice_lengths_A": [14.412, 6.704, 10.377], "face": "(20-1)", "cells_in_the_ending": 1, "outer_planes_before_relaxing": "O, YO at 1.0 Å, YSiO₂ at 1.5 Å, O at 1.6 Å", "on_the_relaxed_bare_face": "each element's outermost atom lies at a depth of 0.0 Å for O, 0.9 Å for Y and 1.1 Å for Si", "hse06_gap_eV": 6.56, "r2scan_rvv10_gap_without_spin_orbit_coupling_eV": 5.42, "spin_orbit_coupling_included": true, "bare_ionisation_energy_eV": 7.45, "bare_electron_affinity_eV": 0.89}, "film": {"formula": "CoSi2", "space_group": "Fm-3m", "lattice_lengths_A": [5.308, 5.308, 5.308], "face": "(111)", "cells_in_the_ending": 1, "outer_planes_before_relaxing": "Si, Co at 0.8 Å, Si at 1.5 Å", "on_the_relaxed_bare_face": "each element's outermost atom lies at a depth of 0.0 Å for Si and 0.7 Å for Co", "note": "The lattice lengths are the unstrained crystal's, and the bare levels the strained film's.", "bare_work_function_eV": 5.22}, "fit": "5 cells of CoSi₂(111) on 1 of Y₂SiO₅(20-1), with [1-21] along [010], in 59.9 Å² and 156 atoms; the film is strained by +3.1% and −4.8% in the plane and +1.3% along its normal", "values": {"electron_barrier_eV": 2.23, "hole_barrier_eV": 4.33, "work_of_separation_J_per_m2": 1.28, "shortest_distance_across_A": 1.68, "interface_dipole_eV": 2.11}, "standard_errors": {}, "definitions": {"electron_barrier_eV": "The substrate's conduction edge less the Fermi level.", "hole_barrier_eV": "The Fermi level less the substrate's valence edge.", "work_of_separation_J_per_m2": "The energy to part the interface into two relaxed slabs, with the film still strained.", "shortest_distance_across_A": "The shortest distance between an atom of the substrate and one of the film.", "interface_dipole_eV": "How far joining raises the film's levels against the substrate's, from where a common vacuum level puts them."}, "search": ["the learned potential PET-MAD, with D3's dispersion, relaxed 32 placings, and has a work of separation of 1.28 J/m² for this one", "Y₂SiO₅ ends, before relaxing and in one cell of its face, in O, YO at 1.0 Å, YSiO₂ at 1.5 Å, O at 1.6 Å", "CoSi₂ ends, before relaxing and in one cell of its face, in Si, Co at 0.8 Å, Si at 1.5 Å"], "other_endings": [], "bonding": "shortest distance across 1.68 Å (Si–O, the film's atom first); contacts within 1.17 times their covalent radii and 0.7 Å of both atoms' shortest: Si–O 3.3 per nm² at 1.68–1.72 Å, Si–Y 5.0 per nm² at 2.95–3.15 Å, Co–Y 1.7 per nm² at 3.24 Å", "structure": {"cell_A": [[6.704, 0.0, 0.0], [-3.352, 8.938, 0.0], [0.0, 0.0, 46.08]], "symbols": "O O Y O Si Y O O O O Y Si O Y O O O O Y O Si Y O O O O Y Si O Y O O O O Y O Si Y O O O O Y Si O Y O O O O Y O Si Y O O O O Y Si O Y O O O O Y O Si Y O O O O Y Si O Y O O O O Y O Si Y O O O O Y Si O Y O O Si Co Si Si Co Si Si Co Si Si Co Si Si Co Si Si Co Si Si Co Si Si Co Si Si Co Si Si Co Si Si Co Si Si Co Si Si Co Si Si Co Si Si Co Si Si Co Si Si Co Si Si Co Si Si Co Si Si Co Si", "substrate_atoms": 96, "positions_from_the_learned_potential_A": [[3.13, 0.92, 6.56], [0.35, 5.81, 7.11], [-1.75, 5.24, 7.5], [-1.77, 7.51, 7.52], [2.76, 1.95, 7.71], [0.36, 7.99, 7.69], [2.53, 8.72, 7.93], [3.58, 3.39, 7.59], [3.18, 6.13, 8.53], [3.43, 1.19, 9.04], [5.62, 1.94, 8.58], [3.66, 7.71, 8.51], [1.22, 2.35, 8.18], [1.45, 4.76, 8.67], [-0.76, 4.15, 9.05], [0.81, 6.86, 9.66], [-2.51, 8.21, 9.95], [-0.61, 1.83, 10.61], [1.71, 1.26, 10.76], [1.45, 3.86, 10.94], [0.59, 7.22, 11.22], [-0.81, 4.04, 11.28], [3.84, 4.97, 11.38], [-0.07, 8.68, 11.49], [3.36, 2.42, 11.84], [-0.44, 6.15, 11.87], [-2.5, 7.12, 11.96], [2.74, 3.92, 11.97], [1.94, 7.29, 12.17], [5.06, 0.92, 12.36], [0.65, 0.38, 12.57], [-0.98, 2.97, 13.23], [2.37, 4.36, 13.48], [4.0, 6.96, 14.15], [1.71, 6.41, 14.35], [5.29, 0.04, 14.55], [-0.61, 3.41, 14.74], [0.85, 0.22, 14.76], [2.91, 1.18, 14.84], [0.01, 4.91, 14.87], [-0.01, 7.56, 15.38], [0.44, 2.36, 15.41], [2.5, 3.32, 15.5], [3.96, 0.13, 15.51], [4.77, 3.5, 15.71], [-1.71, 6.06, 15.9], [2.7, 5.52, 16.11], [-2.37, 8.11, 16.77], [4.33, 0.57, 17.02], [2.7, 3.16, 17.68], [4.99, 2.62, 17.89], [-1.94, 5.18, 18.08], [-2.74, 8.55, 18.28], [2.5, 5.36, 18.3], [0.44, 6.33, 18.38], [-0.01, 1.12, 18.41], [0.01, 3.77, 18.92], [2.91, 7.5, 18.95], [0.85, 8.47, 19.04], [-0.61, 5.27, 19.05], [-1.41, 8.64, 19.25], [1.71, 2.27, 19.44], [4.0, 1.73, 19.65], [2.37, 4.32, 20.31], [-0.98, 5.71, 20.56], [0.65, 8.31, 21.22], [-1.64, 7.76, 21.43], [1.94, 1.39, 21.62], [2.74, 4.76, 21.8], [4.19, 1.6, 21.82], [-0.44, 2.52, 22.09], [3.38, 6.24, 21.93], [-3.28, 8.88, 22.53], [3.76, 3.73, 22.57], [-0.85, 4.7, 22.64], [0.66, 1.46, 22.67], [1.39, 4.82, 22.73], [1.68, 7.43, 22.88], [-0.67, 6.87, 23.3], [4.4, 0.52, 23.76], [1.11, 1.86, 24.17], [-0.46, 4.53, 24.92], [1.84, 3.95, 24.86], [1.69, 6.47, 24.89], [4.13, 0.98, 25.27], [-0.61, 6.74, 25.48], [-2.74, 7.64, 25.87], [3.45, 2.46, 25.43], [3.53, 5.09, 26.0], [-0.27, 8.87, 25.91], [1.04, 0.89, 26.25], [2.81, 6.54, 26.09], [5.54, 1.23, 26.06], [5.16, 3.46, 26.49], [0.94, 3.13, 26.86], [1.71, 6.74, 27.28], [0.75, 8.65, 39.52], [2.93, 8.65, 38.87], [5.11, 1.5, 38.06], [2.95, 8.64, 36.57], [5.12, 1.49, 35.76], [0.57, 8.64, 34.96], [5.12, 1.49, 33.48], [0.54, 8.68, 32.65], [2.73, 8.65, 31.9], [0.5, 8.7, 30.35], [2.74, 8.65, 29.65], [4.92, 1.48, 28.97], [4.11, 3.28, 39.52], [-0.43, 3.28, 38.87], [-1.6, 5.07, 38.06], [-0.4, 3.28, 36.57], [-1.58, 5.07, 35.76], [3.92, 3.28, 34.96], [-1.59, 5.07, 33.47], [3.92, 3.27, 32.7], [-0.62, 3.28, 31.87], [3.99, 3.27, 30.48], [-0.65, 3.27, 29.57], [-1.75, 5.1, 28.98], [0.75, 1.5, 39.52], [2.93, 1.5, 38.87], [1.76, 3.28, 38.06], [2.95, 1.49, 36.57], [1.77, 3.28, 35.76], [0.57, 1.49, 34.96], [1.76, 3.29, 33.49], [0.57, 1.51, 32.67], [2.7, 1.53, 31.83], [0.56, 1.54, 30.39], [2.7, 1.69, 29.46], [1.34, 3.27, 28.52], [4.11, 6.86, 39.52], [-0.43, 6.86, 38.87], [-1.6, 8.65, 38.06], [-0.4, 6.86, 36.57], [-1.58, 8.64, 35.76], [3.92, 6.86, 34.96], [-1.63, 8.64, 33.45], [3.89, 6.82, 32.65], [-0.62, 6.86, 31.88], [3.85, 6.8, 30.35], [-0.63, 6.89, 29.62], [-1.76, 8.69, 29.03], [0.75, 5.07, 39.52], [2.93, 5.07, 38.87], [1.76, 6.86, 38.06], [2.95, 5.07, 36.57], [1.77, 6.86, 35.76], [0.57, 5.07, 34.96], [1.72, 6.86, 33.45], [0.56, 5.06, 32.65], [2.71, 5.03, 31.85], [0.54, 5.04, 30.33], [2.72, 4.86, 29.56], [1.61, 6.83, 28.95]], "relaxed_positions_A": [[3.13, 0.92, 6.56], [0.35, 5.81, 7.11], [-1.75, 5.24, 7.5], [-1.77, 7.51, 7.52], [2.76, 1.95, 7.71], [0.36, 7.99, 7.69], [2.53, 8.72, 7.93], [3.58, 3.39, 7.59], [3.18, 6.13, 8.53], [3.43, 1.19, 9.04], [5.62, 1.94, 8.58], [3.66, 7.71, 8.51], [1.22, 2.35, 8.18], [1.45, 4.76, 8.67], [-0.76, 4.15, 9.05], [0.81, 6.86, 9.66], [-2.51, 8.21, 9.95], [-0.61, 1.83, 10.61], [1.71, 1.26, 10.76], [1.45, 3.86, 10.94], [0.59, 7.22, 11.22], [-0.81, 4.04, 11.28], [3.84, 4.97, 11.38], [-0.07, 8.68, 11.49], [3.36, 2.42, 11.84], [-0.44, 6.15, 11.87], [-2.5, 7.12, 11.96], [2.74, 3.92, 11.97], [1.94, 7.29, 12.17], [5.06, 0.92, 12.36], [0.65, 0.38, 12.57], [-0.98, 2.97, 13.23], [2.37, 4.36, 13.48], [4.0, 6.96, 14.15], [1.71, 6.41, 14.35], [5.29, 0.04, 14.55], [-0.61, 3.41, 14.74], [0.85, 0.22, 14.76], [2.91, 1.18, 14.84], [0.01, 4.91, 14.87], [-0.01, 7.56, 15.38], [0.44, 2.36, 15.41], [2.5, 3.32, 15.5], [3.96, 0.13, 15.51], [4.77, 3.5, 15.71], [-1.71, 6.06, 15.9], [2.7, 5.52, 16.11], [-2.37, 8.11, 16.77], [4.33, 0.57, 17.02], [2.7, 3.16, 17.68], [4.99, 2.62, 17.89], [-1.94, 5.18, 18.08], [-2.74, 8.55, 18.28], [2.5, 5.36, 18.3], [0.44, 6.33, 18.38], [-0.01, 1.12, 18.41], [0.01, 3.77, 18.92], [2.91, 7.5, 18.95], [0.85, 8.47, 19.04], [-0.61, 5.27, 19.05], [-1.41, 8.64, 19.25], [1.71, 2.27, 19.44], [4.0, 1.73, 19.65], [2.37, 4.32, 20.31], [-0.98, 5.71, 20.56], [0.65, 8.31, 21.22], [-1.64, 7.76, 21.43], [1.94, 1.39, 21.62], [2.73, 4.76, 21.81], [4.2, 1.6, 21.83], [-0.44, 2.53, 22.06], [3.37, 6.25, 21.93], [-3.3, 8.89, 22.5], [3.76, 3.73, 22.55], [-0.86, 4.71, 22.68], [0.65, 1.47, 22.66], [1.38, 4.83, 22.73], [1.67, 7.43, 22.9], [-0.68, 6.87, 23.29], [4.38, 0.51, 23.75], [1.09, 1.87, 24.16], [-0.48, 4.54, 24.92], [1.82, 3.95, 24.87], [1.65, 6.47, 24.9], [4.12, 0.99, 25.27], [-0.63, 6.74, 25.5], [-2.76, 7.65, 25.81], [3.44, 2.47, 25.41], [3.51, 5.09, 25.96], [-0.29, 8.87, 25.91], [1.02, 0.88, 26.26], [2.79, 6.55, 26.07], [5.54, 1.23, 26.03], [5.13, 3.46, 26.54], [0.93, 3.15, 26.85], [1.74, 6.8, 27.29], [0.78, 8.66, 39.56], [2.95, 8.66, 38.91], [5.14, 1.51, 38.1], [2.98, 8.66, 36.61], [5.15, 1.51, 35.8], [0.6, 8.66, 34.99], [5.13, 1.51, 33.5], [0.57, 8.68, 32.67], [2.75, 8.66, 31.93], [0.53, 8.73, 30.34], [2.76, 8.65, 29.69], [4.96, 1.49, 28.98], [4.13, 3.3, 39.56], [-0.4, 3.3, 38.91], [-1.57, 5.09, 38.1], [-0.37, 3.3, 36.61], [-1.56, 5.09, 35.8], [3.95, 3.3, 34.99], [-1.57, 5.09, 33.5], [3.95, 3.3, 32.75], [-0.58, 3.3, 31.92], [4.02, 3.29, 30.52], [-0.63, 3.29, 29.62], [-1.71, 5.14, 28.96], [0.78, 1.51, 39.56], [2.95, 1.51, 38.91], [1.79, 3.3, 38.1], [2.98, 1.51, 36.61], [1.8, 3.3, 35.8], [0.6, 1.51, 34.99], [1.77, 3.3, 33.49], [0.6, 1.52, 32.7], [2.74, 1.54, 31.87], [0.57, 1.56, 30.4], [2.72, 1.76, 29.52], [1.33, 3.31, 28.51], [4.13, 6.88, 39.56], [-0.4, 6.88, 38.91], [-1.57, 8.66, 38.1], [-0.37, 6.87, 36.61], [-1.56, 8.66, 35.8], [3.95, 6.87, 34.99], [-1.6, 8.65, 33.48], [3.92, 6.85, 32.68], [-0.61, 6.88, 31.91], [3.86, 6.8, 30.35], [-0.59, 6.91, 29.66], [-1.73, 8.72, 29.04], [0.78, 5.09, 39.56], [2.95, 5.09, 38.91], [1.79, 6.88, 38.1], [2.98, 5.09, 36.61], [1.8, 6.87, 35.8], [0.6, 5.09, 34.99], [1.76, 6.89, 33.48], [0.6, 5.09, 32.68], [2.74, 5.06, 31.89], [0.55, 5.06, 30.34], [2.73, 4.82, 29.58], [1.65, 6.81, 28.97]], "largest_force_eV_per_A": 0.032}, "run_times": ["structure search with the learned potential PET-MAD and D3 (156 atoms): 409 s on 16 vCPUs (Intel Xeon).", "r²SCAN+rVV10 potentials and edges of a bulk crystal in our DFT code (32 atoms): 22 s on 16 vCPUs (Intel Xeon).", "HSE06 band edges of a bulk crystal in our DFT code (32 atoms): 7 s on 60 vCPUs (AMD EPYC).", "r²SCAN+rVV10 relaxation of a slab in our DFT code, 3 runs (60 to 156 atoms): 61 to 435 s each on 16 vCPUs (AMD EPYC).", "r²SCAN+rVV10 single point of a slab in our DFT code, 3 runs (60 to 156 atoms): 62 to 315 s each on 16 vCPUs (AMD EPYC, Intel Xeon)."]}